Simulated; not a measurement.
{"material": "Pm-3m LaCd(110) on R-3m RbNdO₂(10-14)", "family": "metals on semiconductors and insulators", "design": {"substrate": "RbNdO2", "film": "LaCd", "fit": 1}, "method": "One abrupt interface between two stoichiometric slabs in vacuum, at 0 K, with the film strained to the substrate. Indices are on the axes of each space group's standard setting. Each crystal was relaxed beforehand in r²SCAN+rVV10 in VASP. The learned potential PET-MAD ranked its faces and endings, and with D3 chose the arrangement, and but for magnetic metals and some other magnets set the film's thinning and inner displacements and each slab's far face, which DFT holds as they are. r²SCAN+rVV10 in our DFT code (PAW, 480 eV, dipole correction) relaxed up to 6 Å on each side of the interface, and the same atoms of each slab alone, for up to three pairs of endings. The values are those of the pair with the highest work of separation less the cost of its two cuts, which is the potential's less what the bare slabs gain in DFT. Band edges are those of the unstrained bulk crystals in HSE06, plus any spin–orbit shift from r²SCAN in VASP, lined up by the atoms' potentials in each slab's middle, and followed to the interface along any field there.", "check_against_measurements": {"summary": "The barriers were compared with published measurements on 249 pairs, whatever face was measured and with a pair's two barriers related by its measured gap, and were 0.45 eV off for electrons and 0.53 for holes (root mean square), with the largest misses on wide gaps. Their differences between two substrates under one metal beat predicting none, though for electrons only narrowly without the gaps of over 5 eV, but those between two metals on one substrate didn't: they were 0.44 eV off against 0.38, though 70% of those measured at 0.2 eV or more had the right sign. The works were compared with those of 62 pairs, mostly from liquid drops on ceramics or glass and then raised by 28% (the median by which the solid metals' calculated surface energies exceed their liquids' measured surface tensions), and were 0.76 J/m² too high on average, most of all on nitrides, SiC and diamond, and their differences were worse than predicting none (1.04 against 0.54 J/m²). The dipole is unchecked. Where two metals' barriers were calculated to differ by 0.65 eV or more, the measured difference was typically a third of that, so a ranking of metals is the calculation's, and may not hold in real contacts. The 25 electron barriers that were calculated at 0.6 eV or less, with 1.5 eV or more for holes, were 0.5 eV too low on average. About a fifth of the library was added after this comparison: most of its magnets, ordered alloys and semimetals, every crystal of over 24 atoms, and those with Pr, Nd or a noble gas. Eleven electron barriers with those metals, seven of them Cr's, were then 0.77 eV off, or 0.43 without Cr on BN, which was 2.2 eV too low. Three more were stopped unfinished.", "properties": {"electron barrier": {"bar": "missed, with an error in a change of substrate of 0.63 eV, against a bar of 0.40 and 1.31 for predicting no change", "least_change_taken_as_resolved": "0.65 eV"}, "hole barrier": {"bar": "missed, with an error in a change of substrate of 0.80 eV, against a bar of 0.40 and 1.71 for predicting no change", "least_change_taken_as_resolved": "0.8 eV"}}, "failed": {"a barrier's change between two metals on one substrate": "an error of 0.44 eV, against a bar of 0.40 and 0.38 for predicting no change", "work of separation": "an error in a change of 1.04 J/m², against a bar of 0.45 and 0.54 for predicting no change"}}, "known_limit": "Against measurements of liquid metals on crystals with a gap, this method's works of separation did worse than predicting no change. They are those of ideal, clean faces, and can be many times the measured ones, above all on diamond, SiC and nitrides.", "warnings": ["The 4f electrons of Nd are held in the core, as for a trivalent atom, by pslibrary's PAW files with an added f projector that was set by agreement with VASP.", "In real RbNdO₂, 4f levels can lie inside this gap, which may then be narrower by half an eV or more, and neither code has them.", "Nothing tests how far the two crystals would react in time, or whether this interface could be grown. Other faces, endings or oxygen contents can give very different values."], "caution": "Some of these results are doubtful; see the notes after them.", "substrate": {"formula": "RbNdO2", "space_group": "R-3m", "lattice_lengths_A": [3.634, 3.634, 19.558], "face": "(10-14)", "cells_in_the_ending": 1, "outer_planes_before_relaxing": "RbNdO, O at 0.5 Å, RbNdO at 2.8 Å", "on_the_relaxed_bare_face": "each element's outermost atom lies at a depth of 0.0 Å for Rb, 0.2 Å for O and 0.4 Å for Nd", "hse06_gap_eV": 4.79, "r2scan_rvv10_gap_without_spin_orbit_coupling_eV": 3.8, "spin_orbit_coupling_included": true, "bare_ionisation_energy_eV": 4.71, "bare_electron_affinity_eV": -0.08}, "film": {"formula": "LaCd", "space_group": "Pm-3m", "lattice_lengths_A": [3.905, 3.905, 3.905], "face": "(110)", "cells_in_the_ending": 1, "outer_planes_before_relaxing": "LaCd, LaCd at 2.8 Å", "on_the_relaxed_bare_face": "each element's outermost atom lies at a depth of 0.0 Å for La and 0.1 Å for Cd", "note": "The lattice lengths are the unstrained crystal's, and the bare levels the strained film's.", "bare_work_function_eV": 3.41}, "fit": "4 cells of LaCd(110) on 3 of RbNdO₂(10-14), with [001] along [20-2-1], in 84.5 Å² and 124 atoms; the film is strained by −0.7% and −1.3% in the plane and +1.1% along its normal", "values": {"electron_barrier_eV": 0.52, "hole_barrier_eV": 4.27, "work_of_separation_J_per_m2": 0.95, "shortest_distance_across_A": 2.27, "interface_dipole_eV": 2.97}, "standard_errors": {"electron_barrier_eV": 0.07, "hole_barrier_eV": 0.07, "interface_dipole_eV": 0.07}, "definitions": {"electron_barrier_eV": "The substrate's conduction edge less the Fermi level.", "hole_barrier_eV": "The Fermi level less the substrate's valence edge.", "work_of_separation_J_per_m2": "The energy to part the interface into two relaxed slabs, with the film still strained.", "shortest_distance_across_A": "The shortest distance between an atom of the substrate and one of the film.", "interface_dipole_eV": "How far joining raises the film's levels against the substrate's, from where a common vacuum level puts them.", "standard_errors": "Rough allowances for tied endings, a field in a slab, charge in r²SCAN's bands or a semimetal's gap on the k-mesh. They aren't statistical, and leave out the method's own error."}, "search": ["the learned potential PET-MAD, with D3's dispersion, relaxed 32 placings, and has a work of separation of 0.89 J/m² for this one", "RbNdO₂ ends, before relaxing and in one cell of its face, in RbNdO, O at 0.5 Å, RbNdO at 2.8 Å", "LaCd ends, before relaxing and in one cell of its face, in LaCd, LaCd at 2.8 Å", "the potential has no spin, and was given La in place of Nd"], "other_endings": [], "bonding": "shortest distance across 2.27 Å (La–O, the film's atom first); contacts within 1.17 times their covalent radii and 0.7 Å of both atoms' shortest: La–O 3.5 per nm² at 2.27–2.50 Å, Cd–Nd 3.5 per nm² at 3.44–3.82 Å, Cd–Rb 3.5 per nm² at 3.50–3.87 Å, La–Rb 1.2 per nm² at 4.08 Å, La–Nd 1.2 per nm² at 4.33 Å", "structure": {"cell_A": [[0.0, 7.753, 0.0], [-10.902, 0.0, 0.0], [0.0, 0.0, 44.8]], "symbols": "O Rb Nd O O Rb Nd O O Rb Nd O O Rb Nd O O Rb Nd O O Rb Nd O O Rb Nd O O Rb Nd O O Rb Nd O O Rb Nd O O Rb Nd O O Rb Nd O O Rb Nd O O Rb Nd O O Rb Nd O O Rb Nd O O Rb Nd O O Rb Nd O O Rb Nd O O Rb Nd O O Rb Nd O La Cd La Cd La Cd La Cd La Cd La Cd La Cd La Cd La Cd La Cd La Cd La Cd La Cd La Cd La Cd La Cd La Cd La Cd La Cd La Cd", "substrate_atoms": 84, "positions_from_the_learned_potential_A": [[-5.45, 7.48, 7.29], [-7.26, 5.16, 7.07], [-7.27, 1.21, 7.42], [-5.45, 2.88, 7.61], [-7.27, 1.46, 9.76], [-5.45, 6.9, 10.05], [-5.45, 3.1, 9.99], [-3.63, 4.66, 10.27], [-5.45, 3.24, 12.51], [-7.27, 0.94, 12.75], [-7.27, 4.82, 12.75], [-5.45, 6.39, 12.99], [-7.27, 4.95, 15.16], [-5.45, 2.64, 15.4], [-5.45, 6.52, 15.4], [-3.63, 0.34, 15.63], [-5.45, 6.65, 17.81], [-7.27, 4.35, 18.04], [-7.27, 0.47, 18.04], [-5.45, 2.04, 18.28], [-7.22, 0.68, 20.57], [-5.43, 6.14, 20.84], [-5.44, 2.23, 20.74], [-3.64, 3.77, 21.34], [-5.56, 2.44, 23.83], [-7.43, 0.2, 23.42], [-3.62, 3.97, 23.79], [-5.51, 5.62, 24.05], [-1.82, 7.48, 7.29], [-3.63, 5.16, 7.07], [-3.64, 1.21, 7.42], [-1.82, 2.88, 7.61], [-3.63, 1.46, 9.76], [-1.81, 6.9, 10.05], [-1.82, 3.1, 9.99], [-0.0, 4.66, 10.27], [-1.82, 3.24, 12.51], [-3.63, 0.94, 12.75], [-3.63, 4.82, 12.75], [-1.82, 6.39, 12.99], [-3.63, 4.95, 15.16], [-1.82, 2.64, 15.4], [-1.82, 6.52, 15.4], [-0.0, 0.34, 15.63], [-1.82, 6.65, 17.81], [-3.63, 4.35, 18.04], [-3.63, 0.47, 18.04], [-1.82, 2.04, 18.28], [-3.63, 0.65, 20.61], [-1.83, 6.13, 20.83], [-1.82, 2.21, 20.79], [-0.12, 3.85, 20.97], [-1.69, 2.44, 23.75], [-3.62, 0.11, 23.62], [-10.8, 4.14, 23.36], [-1.73, 5.61, 24.06], [-9.09, 7.48, 7.29], [-10.9, 5.16, 7.07], [-0.0, 1.21, 7.42], [-9.09, 2.88, 7.61], [-10.9, 1.46, 9.76], [-9.08, 6.9, 10.05], [-9.09, 3.1, 9.99], [-7.27, 4.66, 10.27], [-9.08, 3.24, 12.51], [-10.9, 0.94, 12.75], [-10.9, 4.82, 12.75], [-9.08, 6.39, 12.99], [-10.9, 4.95, 15.16], [-9.08, 2.64, 15.4], [-9.08, 6.52, 15.4], [-7.27, 0.34, 15.63], [-9.08, 6.65, 17.81], [-10.9, 4.35, 18.04], [-10.9, 0.47, 18.04], [-9.08, 2.04, 18.28], [-0.03, 0.68, 20.58], [-9.08, 6.14, 20.55], [-9.09, 2.28, 20.68], [-7.14, 3.86, 20.96], [-9.07, 2.53, 22.98], [-10.71, 0.19, 23.42], [-7.35, 4.14, 23.36], [-9.07, 5.63, 23.11], [-6.33, 5.98, 37.73], [-3.6, 0.17, 37.5], [-3.61, 5.98, 34.82], [-6.33, 0.17, 35.06], [-6.33, 5.98, 32.13], [-3.6, 0.17, 32.13], [-3.58, 6.0, 29.54], [-6.36, 0.16, 29.09], [-6.05, 5.94, 26.31], [-3.61, 0.32, 27.06], [-0.87, 5.98, 37.73], [-9.05, 0.17, 37.5], [-9.06, 5.98, 34.82], [-0.88, 0.17, 35.06], [-0.88, 5.98, 32.13], [-9.05, 0.17, 32.13], [-9.11, 5.96, 29.37], [-0.88, 0.28, 29.07], [-1.18, 5.93, 26.31], [-9.07, 0.18, 26.78], [-6.33, 2.11, 37.73], [-3.6, 4.04, 37.5], [-3.61, 2.1, 34.82], [-6.33, 4.05, 35.06], [-6.33, 2.11, 32.13], [-3.6, 4.04, 32.13], [-3.66, 2.09, 29.64], [-6.34, 4.06, 29.11], [-6.15, 2.15, 26.2], [-3.61, 3.91, 27.11], [-0.87, 2.11, 37.73], [-9.05, 4.04, 37.5], [-9.06, 2.1, 34.82], [-0.88, 4.05, 35.06], [-0.88, 2.11, 32.13], [-9.05, 4.04, 32.13], [-9.04, 2.13, 29.38], [-0.91, 3.95, 29.1], [-1.07, 2.15, 26.19], [-9.08, 4.04, 26.62]], "relaxed_positions_A": [[-5.45, 7.48, 7.29], [-7.26, 5.16, 7.07], [-7.27, 1.21, 7.42], [-5.45, 2.88, 7.61], [-7.27, 1.46, 9.76], [-5.45, 6.9, 10.05], [-5.45, 3.1, 9.99], [-3.63, 4.66, 10.27], [-5.45, 3.24, 12.51], [-7.27, 0.94, 12.75], [-7.27, 4.82, 12.75], [-5.45, 6.39, 12.99], [-7.27, 4.95, 15.16], [-5.45, 2.64, 15.4], [-5.45, 6.52, 15.4], [-3.63, 0.34, 15.63], [-5.45, 6.65, 17.81], [-7.27, 4.35, 18.04], [-7.27, 0.47, 18.04], [-5.45, 2.04, 18.28], [-7.26, 0.62, 20.46], [-5.44, 6.07, 20.77], [-5.45, 2.15, 20.72], [-3.7, 3.75, 21.14], [-5.52, 2.28, 23.48], [-7.49, 0.01, 23.31], [-3.57, 3.78, 23.55], [-5.53, 5.42, 23.88], [-1.82, 7.48, 7.29], [-3.63, 5.16, 7.07], [-3.64, 1.21, 7.42], [-1.82, 2.88, 7.61], [-3.63, 1.46, 9.76], [-1.81, 6.9, 10.05], [-1.82, 3.1, 9.99], [-0.0, 4.66, 10.27], [-1.82, 3.24, 12.51], [-3.63, 0.94, 12.75], [-3.63, 4.82, 12.75], [-1.82, 6.39, 12.99], [-3.63, 4.95, 15.16], [-1.82, 2.64, 15.4], [-1.82, 6.52, 15.4], [0.0, 0.34, 15.63], [-1.82, 6.65, 17.81], [-3.63, 4.35, 18.04], [-3.63, 0.47, 18.04], [-1.82, 2.04, 18.28], [-3.65, 0.6, 20.47], [-1.79, 6.09, 20.78], [-1.83, 2.18, 20.71], [-0.04, 3.75, 20.91], [-1.81, 2.34, 23.03], [-3.52, -0.01, 23.47], [-10.81, 3.84, 23.27], [-1.71, 5.34, 24.02], [-9.09, 7.48, 7.29], [-10.9, 5.16, 7.07], [-0.0, 1.21, 7.42], [-9.09, 2.88, 7.61], [-10.9, 1.46, 9.76], [-9.08, 6.9, 10.05], [-9.09, 3.1, 9.99], [-7.27, 4.66, 10.27], [-9.08, 3.24, 12.51], [-10.9, 0.94, 12.75], [-10.9, 4.82, 12.75], [-9.08, 6.39, 12.99], [-10.9, 4.95, 15.16], [-9.08, 2.64, 15.4], [-9.08, 6.52, 15.4], [-7.27, 0.34, 15.63], [-9.08, 6.65, 17.81], [-10.9, 4.35, 18.04], [-10.9, 0.47, 18.04], [-9.08, 2.04, 18.28], [-0.02, 0.62, 20.46], [-9.13, 6.05, 20.54], [-9.1, 2.17, 20.63], [-7.2, 3.74, 20.9], [-9.06, 2.35, 22.93], [-10.8, 0.11, 23.51], [-7.4, 3.98, 23.21], [-9.15, 5.42, 23.09], [-6.32, 5.8, 37.84], [-3.6, -0.02, 37.61], [-3.6, 5.79, 34.92], [-6.33, -0.02, 35.17], [-6.33, 5.8, 32.23], [-3.6, -0.02, 32.23], [-3.9, 5.8, 29.47], [-6.38, 0.28, 28.99], [-5.88, 5.72, 26.1], [-3.49, 0.21, 26.96], [-0.87, 5.8, 37.84], [-9.05, -0.02, 37.61], [-9.06, 5.79, 34.92], [-0.88, -0.02, 35.17], [-0.87, 5.8, 32.23], [-9.05, -0.02, 32.23], [-8.85, 5.72, 29.25], [-0.9, -0.39, 29.34], [-1.17, 5.66, 26.23], [-8.79, 0.12, 26.82], [-6.32, 1.92, 37.84], [-3.6, 3.86, 37.61], [-3.6, 1.91, 34.92], [-6.33, 3.86, 35.17], [-6.33, 1.92, 32.23], [-3.6, 3.86, 32.23], [-3.46, 1.88, 29.71], [-6.3, 3.49, 28.89], [-6.03, 1.93, 25.91], [-3.55, 3.56, 26.98], [-0.87, 1.92, 37.84], [-9.05, 3.86, 37.61], [-9.06, 1.91, 34.92], [-0.88, 3.86, 35.17], [-0.87, 1.92, 32.23], [-9.05, 3.86, 32.23], [-9.26, 2.0, 29.48], [-1.0, 4.2, 29.39], [-0.7, 1.93, 27.08], [-8.83, 3.69, 26.54]], "largest_force_eV_per_A": 0.065}, "notes_on_the_results": {"warnings": ["The slab of RbNdO₂ carries a field, by which its levels are put 0.50 eV lower at the interface than in its middle. The values are less sure for that.", "In the joined cell, through much of the slab of LaCd, some distances between neighbours have changed by about 0.4 Å beyond any strain, so it may no longer have the structure that is named."]}, "run_times": ["structure search with the learned potential PET-MAD and D3 (124 atoms): 182 s on 16 vCPUs (AMD EPYC).", "r²SCAN+rVV10 potentials and edges of a bulk crystal in our DFT code (4 atoms): 4 s on 16 vCPUs (AMD EPYC).", "HSE06 band edges of a bulk crystal in our DFT code (4 atoms): 22 s on 16 vCPUs (AMD EPYC).", "r²SCAN+rVV10 relaxation of a slab in our DFT code, 2 runs (124 atoms): 3,443 to 4,016 s each on 16 vCPUs (AMD EPYC).", "r²SCAN+rVV10 single point of a slab in our DFT code (124 atoms): 3,852 s on 16 vCPUs (Intel Xeon).", "r²SCAN+rVV10 relaxation of a slab in our DFT code, 2 runs (40 to 84 atoms): 113 to 125 s each on 16 vCPUs (Intel Xeon).", "r²SCAN+rVV10 single point of a slab in our DFT code, 2 runs (40 to 84 atoms): 156 to 185 s each on 16 vCPUs (Intel Xeon)."]}